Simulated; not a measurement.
{"formula": "RhPtIn2", "space_group": "P4/mmm", "property": "plasma frequency and Fermi velocity", "method": {"name": "r²SCAN", "program": "The DFT code and BoltzTraP2 26.3.1", "known_error": "In our tests on 28 metals, its plasma frequencies missed the measured ones by 13% in the median and were mostly too high, most of all in the magnets Fe and FeSn, at 1.7 and 2.6 times the measured."}, "notes": ["BoltzTraP2 interpolated the bands from 660 irreducible k-points. The sums over the Fermi surface are at 300 K, without spin–orbit coupling. The plasma frequency is Drude's, unscreened. All electrons are taken to have one mean free path λ, which isn't calculated. Correlations that make electrons heavier are left out."], "values": {"plasma_frequency_eV": 5.99, "rms_fermi_velocity_1e5_m_per_s": 8.06, "resistivity_times_mean_free_path_1e-16_ohm_m2": 11.7, "lowest_plasma_frequency_eV": 3.86, "highest_plasma_frequency_eV": 6.82, "resistivity_times_mean_free_path_along_best_axis_1e-16_ohm_m2": 9.01, "resistivity_times_mean_free_path_along_worst_axis_1e-16_ohm_m2": 29.6}, "structure": {"cell": {"a": 3.353, "c": 6.074}, "sites": [["Pt", "1a", 0, 0, 0], ["Rh", "1b", 0, 0, 0.5], ["In", "2h", 0.5, 0.5, 0.2548]], "relaxed_in": "r²SCAN", "starting_structure": "a guess, made by putting other elements into a structure that a learned potential had relaxed, and scaling its cell"}, "ground_state": {"method": "r²SCAN", "program": "dft", "energy_above_hull_meV_per_atom": 82, "magnetic_order": "none"}, "notes_on_the_results": {"notes": ["The plasma frequency is 6.82 eV in the ab plane and 3.86 along c, with a root mean square of 5.99. On their own k-mesh, these sums have 0.36 states per eV and atom at the Fermi level.", "The resistivity times λ is 9.01 × 10⁻¹⁶ Ω m² in the ab plane and 29.6 along c, with a harmonic mean of 11.7."]}, "run_times": {"this_property": ["r²SCAN single point with band energies, 5 runs (4 atoms, 648 k-points): from 5 s (bands at 108 k-points) to 13 s (bands at 660 k-points) on 4 vCPUs (AMD EPYC), summing to 45 s.", "BoltzTraP2, band interpolation and Boltzmann transport, 3 runs (4 atoms, 4 bands): from 9 s (108 irreducible k-points) to 16 s (288 irreducible k-points) on 4 vCPUs (AMD EPYC), summing to 39 s.", "Together these used 5.6 vCPU-minutes."]}}